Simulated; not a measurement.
{"formula": "RbBeH3", "space_group": "P2_1/c", "property": "Bader charges", "method": {"name": "r²SCAN, with Bader's analysis of the density", "program": "our DFT code", "known_error": "In our tests on over 100 crystals, our DFT code's and VASP's mean charges of an element differed by 0.01 e in the median, and by about 0.3 e at most, in perchlorates, where our DFT code's match a calculation with all the electrons."}, "notes": ["A Bader charge is not an oxidation state: in a salt it's usually smaller, and in an alloy it also counts how the atoms share the space.", "Our own script averages the atoms' charges, and gives any maximum of the density on a bond between two like atoms of a non-metal or metalloid to those atoms.", "The remaining notes are on the crystal's structure and ground state.", "The gap in r²SCAN is typically 20 to 30% too narrow, by our tests."], "values": {"mean_charges_e": {"Rb": 0.84, "Be": 1.63, "H": -0.82}, "mean_basin_volumes_Å3": {"Rb": 28.9, "Be": 2.2, "H": 14.8}}, "structure": {"cell": {"a": 6.123, "b": 5.041, "c": 11.044, "beta": 116.63}, "sites": [["Rb", "4e", 0.2248, 0.2436, 0.1805], ["Be", "4e", 0.3738, 0.6547, 0.9692], ["H", "4e", 0.2752, 0.7513, 0.5553], ["H", "4e", 0.2766, 0.7453, 0.3351], ["H", "4e", 0.3558, 0.1419, 0.4633]], "relaxed_in": "r²SCAN", "starting_structure": "a guess, made by putting other elements into another crystal's structure, and relaxing or resizing it with learned potentials"}, "ground_state": {"method": "r²SCAN", "program": "our DFT code", "energy_above_hull_meV_per_atom": 0, "magnetic_order": "none"}, "run_times": {"this_property": ["Our DFT code, r²SCAN single point with Bader charges (20 atoms, 120 k-points): 7 s on 16 vCPUs (Intel Xeon)."]}}